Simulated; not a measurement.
{"formula": "PaFeH6", "space_group": "R-3m", "property": "effective masses", "method": {"name": "r²SCAN without spin–orbit coupling or phonons, as the bare bands' conductivity masses, averaged over each edge's carriers at 300 K", "program": "The DFT code and BoltzTraP2 26.3.1"}, "notes": ["A carrier's mass is the harmonic mean over directions.", "The distance to the next band is the least at one k-point, among the states within 0.1 eV of the edge.", "The masses are averaged over magnetic domains.", "The moments are held in their order, which a real crystal may have lost at 300 K. Another order, even of nearly the same energy, can halve or double a heavy mass.", "In reality an actinide's 5f bands are much changed by spin–orbit coupling and by correlation, which are left out, so the figures for any edge that is made of them are only a rough guide.", "The remaining notes are on the crystal's structure and ground state.", "Few compounds of Pa have been made, so a missing competing phase is likelier than usual.", "A partly filled 5f shell has several states in r²SCAN, and a calculation can end in one that is up to 0.1 eV per atom above the lowest, with another gap and another ranking of the magnetic orders.", "r²SCAN puts the filled 5f levels of protactinium too high and the empty ones too low, so the real gap may be much wider than r²SCAN's.", "With spin–orbit coupling a gap in r²SCAN is usually too narrow, so it needn't be nearer the real one than the gap without.", "r²SCAN can choose the wrong magnetic order, or give one to a crystal that really has none."], "caution": "Some of these results are doubtful; see the notes after them.", "values": {"electron_mass_mₑ": 5.9, "electron_masses_by_direction_mₑ": {"in the ab plane": 6.2, "along c": 5.4}, "electron_density_of_states_mass_mₑ": 8.4, "effective_density_of_conduction_states_at_300_K_per_cm3": 6.1e+20, "distance_to_the_next_conduction_band_of_its_spin_eV": 0.0, "hole_mass_mₑ": 8.4, "hole_masses_by_direction_mₑ": {"in the ab plane": 8.5, "along c": 8.3}, "hole_density_of_states_mass_mₑ": 9.7, "effective_density_of_valence_states_at_300_K_per_cm3": 7.6e+20, "distance_to_the_next_valence_band_of_its_spin_eV": 1.34}, "structure": {"cell": {"a": 4.322, "c": 10.861}, "sites": [["Pa", "3a", 0, 0, 0], ["Fe", "3b", 0, 0, 0.5], ["H", "18h", 0.1585, 0.8415, 0.2428]], "relaxed_in": "r²SCAN", "starting_structure": "a guess, made by putting other elements into another crystal's structure, and relaxing or resizing it with learned potentials"}, "ground_state": {"method": "r²SCAN", "program": "dft", "energy_above_hull_meV_per_atom": 0, "magnetic_order": "antiferromagnetic"}, "notes_on_the_results": {"notes": ["The gap of these bands, 0.58 eV, is well under HSE06's, 2.37, so their edges may be other states than the real ones, or have other shapes.", "The magnetic cell is twice as large as the crystal's primitive cell. That folds the bands, so the next band can be the same one, brought from another wavevector.", "The remaining notes are on the crystal's structure and ground state.", "The ground state's moments on protactinium are the spins alone, without the orbital moments that spin–orbit coupling brings. The real moments on protactinium, and their order, may be quite different, or they may vanish."], "on_the_method": {"known_error": "We have no test on magnets or on bands as narrow as its electrons' and holes', whose masses depend strongly on the functional, and whose real carriers often hop as small polarons."}}, "run_times": {"this_property": ["r²SCAN single point with band energies, 5 runs (16 atoms, 392 k-points, spin-polarised): from 6 s (bands at 124 k-points) to 42 s (bands at 320 k-points) on 16 vCPUs, summing to 70 s.", "BoltzTraP2, band interpolation and Boltzmann transport (16 atoms, 16 bands, 491 irreducible k-points): 17 s on 4 vCPUs (Intel Xeon).", "Together these used 20 vCPU-minutes."]}}